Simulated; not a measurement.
{"material": "Pmmn TaNi₃(001) on P6₃/mmc BN(0001)", "family": "metals on semiconductors and insulators", "design": {"substrate": "BN", "film": "TaNi3", "fit": 1}, "method": "One abrupt interface between two stoichiometric slabs in vacuum, at 0 K, with the film strained to the substrate. Indices are on the axes of each space group's standard setting. Each crystal was relaxed beforehand in r²SCAN+rVV10 in VASP. The learned potential PET-MAD ranked its faces and endings, and with D3 chose the arrangement, and but for magnetic metals and some other magnets set the film's thinning and inner displacements and each slab's far face, which DFT holds as they are. r²SCAN+rVV10 in our DFT code (PAW, 480 eV, dipole correction) relaxed up to 6 Å on each side of the interface, and the same atoms of each slab alone, for up to three pairs of endings. The values are those of the pair with the highest work of separation less the cost of its two cuts, which is the potential's less what the bare slabs gain in DFT. Band edges are those of the unstrained bulk crystals in HSE06, plus any spin–orbit shift from r²SCAN in VASP, lined up by the atoms' potentials in each slab's middle, and followed to the interface along any field there.", "check_against_measurements": {"summary": "The barriers were compared with published measurements on 249 pairs, whatever face was measured and with a pair's two barriers related by its measured gap, and were 0.45 eV off for electrons and 0.53 for holes (root mean square), with the largest misses on wide gaps. Their differences between two substrates under one metal beat predicting none, though for electrons only narrowly without the gaps of over 5 eV, but those between two metals on one substrate didn't: they were 0.44 eV off against 0.38, though 70% of those measured at 0.2 eV or more had the right sign. The works were compared with those of 62 pairs, mostly from liquid drops on ceramics or glass and then raised by 28% (the median by which the solid metals' calculated surface energies exceed their liquids' measured surface tensions), and were 0.76 J/m² too high on average, most of all on nitrides, SiC and diamond, and their differences were worse than predicting none (1.04 against 0.54 J/m²). The dipole is unchecked. Where two metals' barriers were calculated to differ by 0.65 eV or more, the measured difference was typically a third of that, so a ranking of metals is the calculation's, and may not hold in real contacts. The 25 electron barriers that were calculated at 0.6 eV or less, with 1.5 eV or more for holes, were 0.5 eV too low on average. About a fifth of the library was added after this comparison: most of its magnets, ordered alloys and semimetals, every crystal of over 24 atoms, and those with Pr, Nd or a noble gas. Eleven electron barriers with those metals, seven of them Cr's, were then 0.77 eV off, or 0.43 without Cr on BN, which was 2.2 eV too low. Three more were stopped unfinished.", "properties": {"electron barrier": {"bar": "missed, with an error in a change of substrate of 0.63 eV, against a bar of 0.40 and 1.31 for predicting no change", "least_change_taken_as_resolved": "0.65 eV"}, "hole barrier": {"bar": "missed, with an error in a change of substrate of 0.80 eV, against a bar of 0.40 and 1.71 for predicting no change", "least_change_taken_as_resolved": "0.8 eV"}}, "failed": {"a barrier's change between two metals on one substrate": "an error of 0.44 eV, against a bar of 0.40 and 0.38 for predicting no change", "work of separation": "an error in a change of 1.04 J/m², against a bar of 0.45 and 0.54 for predicting no change"}}, "known_limit": "Against measurements of liquid metals on crystals with a gap, this method's works of separation did worse than predicting no change. They are those of ideal, clean faces, and can be many times the measured ones, above all on diamond, SiC and nitrides.", "warnings": ["Nothing tests whether the two crystals would react, or whether this interface could be grown. Other faces, endings or oxygen contents can give very different values."], "substrate": {"formula": "BN", "space_group": "P6_3/mmc", "lattice_lengths_A": [2.502, 2.502, 6.471], "face": "(0001)", "cells_in_the_ending": 1, "outer_planes_before_relaxing": "BN, BN at 3.2 Å", "hse06_gap_eV": 5.52, "r2scan_rvv10_gap_without_spin_orbit_coupling_eV": 4.72, "spin_orbit_coupling_included": false, "bare_ionisation_energy_eV": 6.58, "bare_electron_affinity_eV": 1.06}, "film": {"formula": "TaNi3", "space_group": "Pmmn", "lattice_lengths_A": [4.198, 5.043, 4.493], "face": "(001)", "cells_in_the_ending": 1, "outer_planes_before_relaxing": "Ni₂, TaNi at 0.8 Å, TaNi at 2.3 Å", "note": "The lattice lengths are the unstrained crystal's, and the bare levels the strained film's.", "bare_work_function_eV": 4.93}, "fit": "1 cell of TaNi₃(001) on 4 of BN(0001), with [100] along [1-100], in 21.7 Å² and 72 atoms; the film is strained by +3.2% and −0.8% in the plane and −0.7% along its normal", "values": {"electron_barrier_eV": 2.64, "hole_barrier_eV": 2.88, "work_of_separation_J_per_m2": 0.78, "shortest_distance_across_A": 2.11, "interface_dipole_eV": 1.23}, "standard_errors": {}, "definitions": {"electron_barrier_eV": "The substrate's conduction edge less the Fermi level.", "hole_barrier_eV": "The Fermi level less the substrate's valence edge.", "work_of_separation_J_per_m2": "The energy to part the interface into two relaxed slabs, with the film still strained.", "shortest_distance_across_A": "The shortest distance between an atom of the substrate and one of the film.", "interface_dipole_eV": "How far joining raises the film's levels against the substrate's, from where a common vacuum level puts them."}, "search": ["the learned potential PET-MAD, with D3's dispersion, relaxed 32 placings, and has a work of separation of 0.90 J/m² for this one", "BN ends, before relaxing and in one cell of its face, in BN, BN at 3.2 Å", "TaNi₃ ends, before relaxing and in one cell of its face, in Ni₂, TaNi at 0.8 Å, TaNi at 2.3 Å"], "other_endings": [], "bonding": "shortest distance across 2.11 Å (Ni–N, the film's atom first); contacts within 1.17 times their covalent radii and 0.7 Å of both atoms' shortest: Ni–N 9.2 per nm² at 2.11–2.12 Å, Ta–N 4.6 per nm² at 2.78 Å", "structure": {"cell_A": [[0.0, 4.334, 0.0], [-5.005, 0.0, 0.0], [0.0, 0.0, 44.8]], "symbols": "B N B N B N B N B N B N B N B N B N B N B N B N B N B N B N B N B N B N B N B N B N B N B N B N Ni Ni Ni Ta Ta Ni Ni Ni Ni Ni Ni Ta Ta Ni Ni Ni Ni Ni Ni Ta Ta Ni Ni Ni", "substrate_atoms": 48, "positions_from_the_learned_potential_A": [[-2.49, 1.44, 7.17], [-1.23, 0.72, 7.17], [-1.26, 0.71, 10.49], [-2.51, 1.44, 10.49], [-2.5, 1.44, 13.86], [-1.25, 0.72, 13.86], [-1.25, 0.72, 17.1], [-2.5, 1.44, 17.1], [-2.5, 1.44, 20.44], [-1.25, 0.72, 20.44], [-1.26, 0.72, 23.79], [-2.52, 1.43, 23.87], [-3.74, 3.61, 7.17], [-2.49, 2.89, 7.17], [-2.51, 2.88, 10.49], [-3.76, 3.6, 10.49], [-3.75, 3.61, 13.86], [-2.5, 2.89, 13.86], [-2.5, 2.89, 17.1], [-3.75, 3.61, 17.1], [-3.75, 3.61, 20.44], [-2.5, 2.89, 20.44], [-2.52, 2.89, 23.97], [-3.78, 3.61, 23.75], [-4.99, 1.44, 7.17], [-3.74, 0.72, 7.17], [-3.76, 0.71, 10.49], [-0.01, 1.44, 10.49], [0.0, 1.44, 13.86], [-3.75, 0.72, 13.86], [-3.75, 0.72, 17.1], [0.0, 1.44, 17.1], [-5.0, 1.44, 20.44], [-3.75, 0.72, 20.44], [-3.78, 0.72, 23.79], [-0.02, 1.44, 23.62], [-1.23, 3.61, 7.17], [-4.99, 2.89, 7.17], [-0.01, 2.88, 10.49], [-1.26, 3.6, 10.49], [-1.25, 3.61, 13.86], [0.0, 2.89, 13.86], [0.0, 2.89, 17.1], [-1.25, 3.61, 17.1], [-1.25, 3.61, 20.44], [-5.0, 2.89, 20.44], [-0.02, 2.87, 23.75], [-1.26, 3.61, 23.75], [-3.75, 1.41, 37.63], [-1.28, 1.41, 37.63], [-2.52, 3.58, 36.99], [-0.01, 3.58, 36.85], [-2.52, 1.41, 35.52], [-0.02, 1.41, 35.37], [-3.77, 3.58, 34.68], [-1.26, 3.58, 34.68], [-3.78, 1.41, 33.25], [-1.26, 1.41, 33.25], [-2.52, 3.58, 32.54], [-0.02, 3.58, 32.42], [-2.52, 1.41, 31.07], [-0.02, 1.41, 30.95], [-3.75, 3.58, 30.24], [-1.29, 3.58, 30.24], [-3.75, 1.41, 28.81], [-1.28, 1.41, 28.81], [-2.52, 3.58, 28.02], [-0.02, 3.57, 28.02], [-2.52, 1.42, 26.59], [-0.02, 1.4, 26.57], [-3.77, 3.59, 25.86], [-1.27, 3.59, 25.86]], "relaxed_positions_A": [[-2.49, 1.44, 7.17], [-1.23, 0.72, 7.17], [-1.26, 0.71, 10.49], [-2.51, 1.44, 10.49], [-2.5, 1.44, 13.86], [-1.25, 0.72, 13.86], [-1.25, 0.72, 17.1], [-2.5, 1.44, 17.1], [-2.5, 1.45, 20.43], [-1.25, 0.72, 20.43], [-1.25, 0.72, 23.72], [-2.52, 1.43, 23.79], [-3.74, 3.61, 7.17], [-2.49, 2.89, 7.17], [-2.51, 2.88, 10.49], [-3.76, 3.6, 10.49], [-3.75, 3.61, 13.86], [-2.5, 2.89, 13.86], [-2.5, 2.89, 17.1], [-3.75, 3.61, 17.1], [-3.75, 3.61, 20.43], [-2.5, 2.89, 20.43], [-2.52, 2.88, 23.87], [-3.77, 3.61, 23.72], [-4.99, 1.44, 7.17], [-3.74, 0.72, 7.17], [-3.76, 0.71, 10.49], [-0.01, 1.44, 10.49], [0.0, 1.44, 13.86], [-3.75, 0.72, 13.86], [-3.75, 0.72, 17.1], [0.0, 1.44, 17.1], [-5.01, 1.45, 20.43], [-3.75, 0.72, 20.43], [-3.78, 0.72, 23.72], [-0.01, 1.44, 23.53], [-1.23, 3.61, 7.17], [-4.99, 2.89, 7.17], [-0.01, 2.88, 10.49], [-1.26, 3.6, 10.49], [-1.25, 3.61, 13.86], [0.0, 2.89, 13.86], [0.0, 2.89, 17.1], [-1.25, 3.61, 17.1], [-1.25, 3.61, 20.43], [-5.01, 2.89, 20.43], [-0.01, 2.86, 23.71], [-1.26, 3.61, 23.72], [-3.75, 1.41, 37.59], [-1.28, 1.41, 37.59], [-2.52, 3.58, 36.96], [-0.01, 3.57, 36.81], [-2.52, 1.41, 35.49], [-0.02, 1.41, 35.33], [-3.77, 3.58, 34.65], [-1.26, 3.58, 34.65], [-3.77, 1.41, 33.21], [-1.26, 1.41, 33.21], [-2.52, 3.58, 32.5], [-0.02, 3.58, 32.38], [-2.52, 1.41, 31.03], [-0.02, 1.41, 30.91], [-3.75, 3.58, 30.19], [-1.28, 3.58, 30.19], [-3.76, 1.41, 28.77], [-1.27, 1.41, 28.77], [-2.52, 3.58, 28.0], [-0.02, 3.58, 27.97], [-2.52, 1.42, 26.57], [-0.02, 1.42, 26.52], [-3.78, 3.59, 25.83], [-1.25, 3.59, 25.83]], "largest_force_eV_per_A": 0.056}, "run_times": ["structure search with the learned potential PET-MAD and D3 (72 atoms): 232 s on 16 vCPUs (AMD EPYC).", "r²SCAN+rVV10 potentials and edges of a bulk crystal in our DFT code (4 atoms): 3 s on 16 vCPUs (AMD EPYC).", "HSE06 band edges of a bulk crystal in our DFT code (4 atoms): 4 s on 16 vCPUs (AMD EPYC).", "r²SCAN+rVV10 relaxation of a slab in our DFT code, 3 runs (24 to 72 atoms): 37 to 225 s each on 16 vCPUs (AMD EPYC, Intel Xeon).", "r²SCAN+rVV10 single point of a slab in our DFT code, 3 runs (24 to 72 atoms): 25 to 87 s each on 16 vCPUs (AMD EPYC, Intel Xeon)."]}